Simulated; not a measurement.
{"material": "R-3m CaGa₂As₂(10-14) on C2/c Y₂SiO₅(11-1)", "family": "junctions of semiconductors and insulators", "design": {"substrate": "Y2SiO5", "film": "CaGa2As2", "fit": 1}, "method": "One abrupt interface between two stoichiometric slabs in vacuum, at 0 K, with the film strained to the substrate. Indices are on the axes of each space group's standard setting. Each crystal was relaxed beforehand in r²SCAN+rVV10 in VASP. The learned potential PET-MAD ranked its faces and endings, and with D3 chose the arrangement, and but for magnetic metals and some other magnets set the film's thinning and inner displacements and each slab's far face, which DFT holds as they are. r²SCAN+rVV10 in our DFT code (PAW, 480 eV, dipole correction) relaxed up to 6 Å on each side of the interface, and the same atoms of each slab alone, for up to three pairs of endings. The values are those of the pair with the highest work of separation less the cost of its two cuts, which is the potential's less what the bare slabs gain in DFT. Band edges are those of the unstrained bulk crystals in HSE06, plus any spin–orbit shift from r²SCAN in VASP, lined up by the atoms' potentials in each slab's middle, and followed to the interface along any field there.", "check_against_measurements": {"summary": "The valence offsets were compared with published measurements on 103 pairs, whatever face was measured, and the conduction offsets on 40, many of them derived from measured gaps. They were 0.91 and 0.93 eV off (root mean square). Half of the valence offsets were within 0.38 eV, but 19 missed by over 1 eV, and the worst by 3.9 eV. Sorted afterwards, those with a face that is said to be made neutral by a partly filled plane, or with a warning of a field, did no better than predicting no change, and those with a gap of over 6 eV were about 1.2 eV off. The work and the dipole are unchecked. About a fifth of the library was added after this comparison: most of its magnets, ordered alloys and semimetals, every crystal of over 24 atoms, and those with Pr, Nd or a noble gas.", "properties": {"valence offset": {"bar": "missed, with a mean error in a change of 0.92 eV, against a bar of 0.35 and 1.76 for predicting no change", "least_change_taken_as_resolved": "0.95 eV"}, "conduction offset": {"bar": "missed, with a mean error in a change of 0.70 eV, against a bar of 0.35 and 1.42 for predicting no change", "least_change_taken_as_resolved": "0.95 eV"}}}, "known_limit": "Our DFT code often warns that a k-mesh, which is shifted off Γ, lacks the crystal's symmetry. For 107 bulk crystals with that warning, the HSE06 gaps were within 0.1 eV of VASP's. Its effect on the slabs is untested.", "warnings": ["Only those faces of Y₂SiO₅ that have small cells were tried, so it may have one of lower energy.", "Nothing tests how far the two crystals would react in time, or whether this interface could be grown. Other faces, endings or oxygen contents can give very different values."], "caution": "Some of these results are doubtful; see the notes after them.", "substrate": {"formula": "Y2SiO5", "space_group": "C2/c", "lattice_lengths_A": [14.412, 6.704, 10.377], "face": "(11-1)", "cells_in_the_ending": 1, "outer_planes_before_relaxing": "YO₂, YSiO₃ at 0.9 Å, Y₂O at 1.6 Å, O₂ at 2.1 Å (the cut goes through a plane of YO₃, and leaves it partly filled, with YO₂)", "on_the_relaxed_bare_face": "each element's outermost atom lies at a depth of 0.0 Å for O, 0.3 Å for Y and 1.0 Å for Si", "hse06_gap_eV": 6.56, "r2scan_rvv10_gap_without_spin_orbit_coupling_eV": 5.42, "spin_orbit_coupling_included": true, "bare_ionisation_energy_eV": 6.91, "bare_electron_affinity_eV": 0.35}, "film": {"formula": "CaGa2As2", "space_group": "R-3m", "lattice_lengths_A": [3.976, 3.976, 24.89], "face": "(10-14)", "cells_in_the_ending": 1, "outer_planes_before_relaxing": "Ga, CaAs₂ at 0.6 Å, Ga at 1.2 Å", "on_the_relaxed_bare_face": "each element's outermost atom lies at a depth of 0.0 Å for As, 0.1 Å for Ga and 0.1 Å for Ca", "note": "The lattice lengths are the unstrained crystal's, and the bare levels the strained film's.", "hse06_gap_eV": 0.4, "r2scan_rvv10_gap_without_spin_orbit_coupling_eV": 0.18, "spin_orbit_coupling_included": true, "bare_ionisation_energy_eV": 3.24, "bare_electron_affinity_eV": 2.84}, "fit": "2 cells of CaGa₂As₂(10-14) on 1 of Y₂SiO₅(11-1), with [1-210] along [1-10], in 75.9 Å² and 208 atoms; the film is strained by +1.0% and −0.4% in the plane and +0.0% along its normal", "values": {"valence_offset_eV": 5.27, "conduction_offset_eV": -0.88, "work_of_separation_J_per_m2": 1.23, "shortest_distance_across_A": 1.97, "interface_dipole_eV": 1.61, "alignment": "straddling (type I), with the lower conduction edge in CaGa₂As₂ and the higher valence edge in CaGa₂As₂"}, "standard_errors": {}, "definitions": {"valence_offset_eV": "The film's valence edge less the substrate's.", "conduction_offset_eV": "The film's conduction edge less the substrate's.", "work_of_separation_J_per_m2": "The energy to part the interface into two relaxed slabs, with the film still strained.", "shortest_distance_across_A": "The shortest distance between an atom of the substrate and one of the film.", "interface_dipole_eV": "How far joining raises the film's levels against the substrate's, from where a common vacuum level puts them."}, "search": ["the learned potential PET-MAD, with D3's dispersion, relaxed 32 placings, and has a work of separation of 1.35 J/m² for this one", "Y₂SiO₅ ends, before relaxing and in one cell of its face, in YO₂, YSiO₃ at 0.9 Å, Y₂O at 1.6 Å, O₂ at 2.1 Å (the cut goes through a plane of YO₃, and leaves it partly filled, with YO₂)", "CaGa₂As₂ ends, before relaxing and in one cell of its face, in Ga, CaAs₂ at 0.6 Å, Ga at 1.2 Å"], "other_endings": [], "bonding": "shortest distance across 1.97 Å (Ga–O, the film's atom first); contacts within 1.17 times their covalent radii and 0.7 Å of both atoms' shortest: Ga–O 1.3 per nm² at 1.97 Å, Ca–O 4.0 per nm² at 2.25–2.33 Å, As–Y 2.6 per nm² at 3.01–3.07 Å, Ga–Y 2.6 per nm² at 3.08–3.21 Å", "structure": {"cell_A": [[7.948, 0.0, 0.0], [-0.104, 9.545, 0.0], [0.0, 0.0, 60.48]], "symbols": "O O Y O O Y O Si O Y Y O O O Si O O Si O O O Y Y O Si O Y O O Y O O O O Y O O Y O Si O Y Y O O O Si O O Si O O O Y Y O Si O Y O O Y O O O O Y O O Y O Si O Y Y O O O Si O O Si O O O Y Y O Si O Y O O Y O O O O Y O O Y O Si O Y Y O O O Si O O Si O O O Y Y O Si O Y O O Y O O Ga As Ca As Ga Ga As Ca As Ga Ga As Ca As Ga Ga As Ca As Ga Ga As Ca As Ga Ga As Ca As Ga Ga As Ca As Ga Ga As Ca As Ga Ga As Ca As Ga Ga As Ca As Ga Ga As Ca As Ga Ga As Ca As Ga Ga As Ca As Ga Ga As Ca As Ga Ga As Ca As Ga Ga As Ca As Ga", "substrate_atoms": 128, "positions_from_the_learned_potential_A": [[3.55, 8.67, 7.66], [0.92, 3.66, 7.83], [4.08, 6.62, 7.98], [0.16, 1.09, 8.76], [2.62, 1.52, 8.43], [1.41, 8.83, 8.52], [5.45, 4.92, 8.45], [1.23, 2.33, 8.68], [2.19, 6.56, 8.86], [4.39, 0.55, 9.23], [0.46, 5.21, 9.29], [7.53, 7.51, 9.29], [4.87, 7.45, 9.81], [5.33, 2.5, 9.8], [5.3, 4.13, 9.85], [1.17, 2.96, 10.22], [2.55, 8.98, 10.35], [6.35, 7.93, 10.34], [6.09, 9.52, 10.57], [6.7, 4.43, 10.71], [4.0, 4.66, 10.7], [3.17, 6.75, 11.21], [7.22, 1.97, 11.12], [1.36, 5.56, 11.38], [2.29, 0.06, 11.84], [6.56, 7.28, 11.82], [2.39, 3.55, 11.96], [0.72, 0.31, 12.01], [3.17, 1.41, 12.01], [7.48, 5.4, 12.62], [2.82, 8.43, 12.77], [0.4, 3.33, 12.89], [6.28, 1.48, 13.12], [3.73, 5.92, 13.29], [7.01, 8.9, 13.37], [3.51, 3.38, 13.97], [5.94, 4.47, 13.98], [4.28, 1.24, 14.0], [0.18, 7.06, 14.08], [4.36, 4.74, 14.21], [5.17, 8.8, 14.58], [7.34, 2.8, 14.77], [3.34, 7.6, 14.83], [2.6, 0.2, 15.13], [7.85, 0.33, 15.3], [0.32, 4.82, 15.48], [0.21, 6.44, 15.59], [4.05, 5.29, 15.73], [5.45, 1.88, 15.85], [1.34, 0.72, 15.99], [1.23, 2.35, 16.1], [1.64, 6.84, 16.29], [6.89, 6.97, 16.45], [6.05, 9.11, 16.75], [2.15, 4.36, 16.81], [4.22, 7.9, 17.0], [5.13, 2.43, 17.37], [1.37, 0.11, 17.5], [5.22, 5.93, 17.58], [3.56, 2.69, 17.6], [5.99, 3.79, 17.61], [2.38, 7.8, 18.21], [5.77, 1.24, 18.29], [3.21, 5.69, 18.46], [1.16, 3.86, 18.72], [6.56, 8.31, 18.88], [2.0, 1.74, 18.96], [6.33, 5.76, 19.56], [0.82, 6.86, 19.57], [7.1, 3.62, 19.59], [3.01, 9.44, 19.67], [7.19, 7.12, 19.81], [0.16, 1.64, 20.17], [2.22, 5.19, 20.36], [6.28, 0.44, 20.42], [5.43, 2.58, 20.72], [2.73, 2.71, 20.89], [3.15, 7.2, 21.07], [3.04, 8.83, 21.18], [6.87, 7.67, 21.32], [0.33, 4.26, 21.44], [4.17, 3.11, 21.58], [4.06, 4.73, 21.69], [4.47, 9.22, 21.88], [1.77, 9.35, 22.04], [1.03, 1.95, 22.35], [4.98, 6.75, 22.4], [7.15, 0.74, 22.59], [0.01, 4.81, 22.96], [4.19, 2.49, 23.09], [0.1, 8.31, 23.17], [6.39, 5.07, 23.2], [0.87, 6.17, 23.2], [5.31, 0.65, 23.8], [0.65, 3.63, 23.88], [6.04, 8.07, 24.05], [4.02, 6.2, 24.34], [1.51, 1.1, 24.47], [4.87, 4.11, 24.55], [1.14, 8.15, 25.3], [3.63, 9.19, 25.12], [1.99, 5.97, 25.16], [5.74, 2.21, 25.37], [2.08, 9.49, 25.38], [2.99, 3.98, 25.77], [5.04, 7.55, 25.97], [1.14, 2.79, 26.0], [0.33, 4.94, 26.28], [5.62, 4.89, 26.65], [6.09, 0.0, 26.74], [5.91, 1.62, 26.88], [1.9, 0.54, 26.89], [3.2, 6.55, 26.98], [7.08, 5.41, 27.26], [6.85, 7.03, 27.22], [7.38, 2.09, 27.41], [4.72, 2.13, 27.88], [3.75, 4.29, 27.83], [0.01, 8.89, 27.68], [2.0, 2.98, 28.2], [2.92, 7.17, 28.49], [7.39, 4.87, 28.75], [2.98, 1.0, 28.84], [1.31, 7.36, 28.68], [3.72, 8.56, 28.56], [0.14, 2.83, 29.38], [3.5, 5.93, 29.38], [0.76, 0.61, 29.44], [2.15, 9.5, 52.8], [4.24, 1.42, 52.82], [2.22, 3.67, 52.66], [0.21, 5.8, 52.71], [2.19, 7.13, 52.15], [0.26, 1.65, 50.25], [2.24, 3.1, 49.75], [4.2, 5.37, 49.72], [2.19, 7.6, 49.61], [4.17, 9.04, 49.11], [2.24, 3.35, 47.25], [4.22, 4.8, 46.74], [2.2, 7.04, 46.68], [0.19, 9.28, 46.61], [2.27, 1.19, 46.11], [0.24, 5.03, 44.23], [2.21, 6.48, 43.73], [4.17, 8.72, 43.66], [2.26, 1.41, 43.6], [4.24, 2.86, 43.09], [2.2, 6.71, 41.22], [4.18, 8.15, 40.72], [2.27, 0.85, 40.65], [0.26, 3.09, 40.58], [2.23, 4.54, 40.08], [0.2, 8.38, 38.21], [2.28, 0.29, 37.7], [4.24, 2.53, 37.64], [2.23, 4.77, 37.57], [4.2, 6.22, 37.07], [2.29, 0.5, 35.23], [4.25, 1.91, 34.57], [2.23, 4.2, 34.5], [0.25, 6.4, 34.57], [2.2, 7.87, 34.18], [0.22, 2.27, 32.44], [2.14, 3.64, 31.54], [4.2, 5.9, 31.5], [2.25, 8.18, 31.75], [4.3, 9.46, 31.45], [6.13, 9.5, 52.8], [0.27, 1.42, 52.82], [6.2, 3.67, 52.66], [4.19, 5.8, 52.71], [6.17, 7.13, 52.15], [4.24, 1.65, 50.25], [6.22, 3.1, 49.75], [0.23, 5.37, 49.72], [6.16, 7.6, 49.61], [0.19, 9.04, 49.11], [6.22, 3.35, 47.25], [0.25, 4.8, 46.74], [6.18, 7.04, 46.68], [4.16, 9.28, 46.61], [6.24, 1.19, 46.11], [4.21, 5.03, 44.23], [6.19, 6.48, 43.73], [0.2, 8.72, 43.66], [6.24, 1.41, 43.6], [0.27, 2.86, 43.09], [6.18, 6.71, 41.22], [0.21, 8.15, 40.72], [6.25, 0.85, 40.65], [4.23, 3.09, 40.58], [6.21, 4.54, 40.08], [4.17, 8.38, 38.21], [6.26, 0.29, 37.7], [0.27, 2.53, 37.64], [6.2, 4.77, 37.57], [0.23, 6.22, 37.07], [6.24, 0.46, 35.18], [0.28, 1.95, 34.83], [6.22, 4.21, 34.55], [4.22, 6.44, 34.56], [6.25, 7.85, 34.03], [4.27, 2.35, 31.99], [6.27, 3.72, 31.61], [0.42, 6.15, 30.41], [6.29, 8.1, 31.49], [0.42, 0.13, 31.32]], "relaxed_positions_A": [[3.55, 8.67, 7.66], [0.92, 3.66, 7.83], [4.08, 6.62, 7.98], [0.16, 1.09, 8.76], [2.62, 1.52, 8.43], [1.41, 8.83, 8.52], [5.45, 4.92, 8.45], [1.23, 2.33, 8.68], [2.19, 6.56, 8.86], [4.39, 0.55, 9.23], [0.46, 5.21, 9.29], [7.53, 7.51, 9.29], [4.87, 7.45, 9.81], [5.33, 2.5, 9.8], [5.3, 4.13, 9.85], [1.17, 2.96, 10.22], [2.55, 8.98, 10.35], [6.35, 7.93, 10.34], [6.09, 9.52, 10.57], [6.7, 4.43, 10.71], [4.0, 4.66, 10.7], [3.17, 6.75, 11.21], [7.22, 1.97, 11.12], [1.36, 5.56, 11.38], [2.29, 0.06, 11.84], [6.56, 7.28, 11.82], [2.39, 3.55, 11.96], [0.72, 0.31, 12.01], [3.17, 1.41, 12.01], [7.48, 5.4, 12.62], [2.82, 8.43, 12.77], [0.4, 3.33, 12.89], [6.28, 1.48, 13.12], [3.73, 5.92, 13.29], [7.01, 8.9, 13.37], [3.51, 3.38, 13.97], [5.94, 4.47, 13.98], [4.28, 1.24, 14.0], [0.18, 7.06, 14.08], [4.36, 4.74, 14.21], [5.17, 8.8, 14.58], [7.34, 2.8, 14.77], [3.34, 7.6, 14.83], [2.6, 0.2, 15.13], [7.85, 0.33, 15.3], [0.32, 4.82, 15.48], [0.21, 6.44, 15.59], [4.05, 5.29, 15.73], [5.45, 1.88, 15.85], [1.34, 0.72, 15.99], [1.23, 2.35, 16.1], [1.64, 6.84, 16.29], [6.89, 6.97, 16.45], [6.05, 9.11, 16.75], [2.15, 4.36, 16.81], [4.22, 7.9, 17.0], [5.13, 2.43, 17.37], [1.37, 0.11, 17.5], [5.22, 5.93, 17.58], [3.56, 2.69, 17.6], [5.99, 3.79, 17.61], [2.38, 7.8, 18.21], [5.77, 1.24, 18.29], [3.21, 5.69, 18.46], [1.16, 3.86, 18.72], [6.56, 8.31, 18.88], [2.0, 1.74, 18.96], [6.33, 5.76, 19.56], [0.82, 6.86, 19.57], [7.1, 3.62, 19.59], [3.01, 9.44, 19.67], [7.19, 7.12, 19.81], [0.16, 1.64, 20.17], [2.22, 5.19, 20.36], [6.28, 0.44, 20.42], [5.43, 2.58, 20.72], [2.73, 2.71, 20.89], [3.15, 7.2, 21.07], [3.04, 8.83, 21.18], [6.87, 7.67, 21.32], [0.33, 4.26, 21.44], [4.17, 3.11, 21.58], [4.06, 4.73, 21.69], [4.47, 9.22, 21.88], [1.77, 9.35, 22.04], [1.03, 1.95, 22.35], [4.98, 6.75, 22.4], [7.15, 0.74, 22.59], [0.01, 4.81, 22.96], [4.19, 2.49, 23.09], [0.1, 8.31, 23.17], [6.39, 5.07, 23.2], [0.87, 6.17, 23.2], [5.31, 0.65, 23.8], [0.65, 3.63, 23.88], [6.04, 8.07, 24.05], [4.02, 6.21, 24.33], [1.49, 1.1, 24.44], [4.88, 4.12, 24.58], [1.16, 8.13, 25.25], [3.62, 9.2, 25.09], [1.99, 5.95, 25.15], [5.78, 2.22, 25.35], [2.07, 9.49, 25.37], [2.99, 3.97, 25.75], [5.01, 7.58, 26.01], [1.13, 2.79, 26.01], [0.32, 4.93, 26.26], [5.63, 4.89, 26.65], [6.11, 0.02, 26.7], [5.92, 1.63, 26.86], [1.88, 0.53, 26.87], [3.17, 6.48, 26.96], [7.08, 5.42, 27.25], [6.86, 7.04, 27.2], [7.38, 2.11, 27.42], [4.72, 2.12, 27.84], [3.75, 4.28, 27.84], [0.0, 8.9, 27.71], [2.01, 2.97, 28.17], [2.93, 7.17, 28.45], [7.43, 4.89, 28.74], [3.0, 0.97, 28.81], [1.33, 7.38, 28.67], [3.77, 8.54, 28.38], [0.17, 2.84, 29.39], [3.54, 5.95, 29.37], [0.79, 0.64, 29.42], [2.22, 9.53, 52.78], [4.3, 1.45, 52.8], [2.29, 3.7, 52.64], [0.28, 5.83, 52.69], [2.26, 7.16, 52.13], [0.32, 1.68, 50.23], [2.3, 3.13, 49.73], [4.26, 5.4, 49.7], [2.25, 7.63, 49.59], [4.23, 9.07, 49.09], [2.3, 3.38, 47.23], [4.28, 4.83, 46.73], [2.27, 7.07, 46.66], [0.25, 9.31, 46.59], [2.33, 1.22, 46.09], [0.3, 5.06, 44.22], [2.28, 6.51, 43.71], [4.23, 8.75, 43.65], [2.32, 1.44, 43.58], [4.3, 2.9, 43.08], [2.27, 6.74, 41.2], [4.24, 8.19, 40.7], [2.33, 0.88, 40.63], [0.32, 3.12, 40.57], [2.3, 4.57, 40.06], [0.26, 8.41, 38.19], [2.34, 0.32, 37.69], [4.3, 2.56, 37.62], [2.29, 4.8, 37.55], [4.26, 6.25, 37.05], [2.35, 0.52, 35.2], [4.32, 1.91, 34.53], [2.29, 4.23, 34.51], [0.32, 6.41, 34.53], [2.26, 7.89, 34.17], [0.28, 2.32, 32.43], [2.2, 3.7, 31.53], [4.26, 5.98, 31.49], [2.32, 8.26, 31.7], [4.37, 9.55, 31.48], [6.19, 9.53, 52.78], [0.33, 1.45, 52.8], [6.26, 3.7, 52.64], [4.25, 5.83, 52.69], [6.23, 7.16, 52.13], [4.3, 1.68, 50.23], [6.28, 3.13, 49.73], [0.29, 5.4, 49.7], [6.22, 7.63, 49.59], [0.25, 9.07, 49.09], [6.28, 3.38, 47.23], [0.31, 4.83, 46.73], [6.24, 7.07, 46.66], [4.23, 9.31, 46.59], [6.31, 1.22, 46.09], [4.27, 5.06, 44.22], [6.25, 6.51, 43.71], [0.26, 8.75, 43.65], [6.3, 1.44, 43.58], [0.33, 2.9, 43.08], [6.24, 6.74, 41.2], [0.27, 8.19, 40.7], [6.31, 0.88, 40.63], [4.29, 3.12, 40.57], [6.27, 4.57, 40.06], [4.24, 8.41, 38.19], [6.32, 0.32, 37.69], [0.33, 2.56, 37.62], [6.26, 4.8, 37.55], [0.29, 6.25, 37.05], [6.3, 0.48, 35.17], [0.33, 1.98, 34.81], [6.29, 4.25, 34.56], [4.29, 6.47, 34.53], [6.33, 7.87, 34.03], [4.32, 2.42, 31.99], [6.34, 3.8, 31.63], [0.44, 6.16, 30.44], [6.35, 8.17, 31.46], [0.47, 0.17, 31.31]], "largest_force_eV_per_A": 0.057}, "notes_on_the_results": {"warnings": ["Y₂SiO₅'s bare levels, and so the dipole, are those of its partly filled plane, and may be far from a real surface's. So may the line-up, where the crystals hardly bond."]}, "run_times": ["structure search with the learned potential PET-MAD and D3 (208 atoms): 721 s on 16 vCPUs (AMD EPYC).", "r²SCAN+rVV10 potentials and edges of a bulk crystal in our DFT code, 2 runs (5 to 32 atoms): 6 to 22 s each on 16 vCPUs (AMD EPYC, Intel Xeon).", "HSE06 band edges of a bulk crystal in our DFT code (32 atoms): 7 s on 60 vCPUs (AMD EPYC).", "HSE06 band edges of a bulk crystal in our DFT code (5 atoms): 18 s on 16 vCPUs (AMD EPYC).", "r²SCAN+rVV10 relaxation of a slab in our DFT code, 3 runs (80 to 208 atoms): 67 to 1,492 s each on 16 vCPUs (AMD EPYC, Intel Xeon).", "r²SCAN+rVV10 single point of a slab in our DFT code, 3 runs (80 to 208 atoms): 67 to 393 s each on 16 vCPUs (Intel Xeon)."]}